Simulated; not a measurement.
{"formula": "Hf(SeO3)2", "space_group": "P2_1/c", "property": "effective masses", "method": {"name": "r²SCAN without spin–orbit coupling or phonons, as the bare bands' conductivity masses, averaged over each edge's carriers at 300 K", "program": "The DFT code and BoltzTraP2 26.3.1", "known_error": "In our tests against HSE06 with spin–orbit coupling, r²SCAN's mean masses were 8% off for the electrons of 12 semiconductors and 13% off for the holes of nine, which were mostly too light."}, "notes": ["A carrier's mass is the harmonic mean over directions.", "The distance to the next band is the least at one k-point, among the states within 0.1 eV of the edge.", "The remaining notes are on the crystal's structure and ground state.", "The gap in r²SCAN is typically 20 to 30% too narrow, by our tests."], "values": {"electron_mass_mₑ": 1.1, "electron_masses_by_direction_mₑ": {"along b": 0.78, "normal to the bc plane": 0.89, "along c": 2.5}, "electron_density_of_states_mass_mₑ": 1.2, "effective_density_of_conduction_states_at_300_K_per_cm3": 3.2e+19, "conduction_bottom_at": "Γ", "distance_to_the_next_conduction_band_eV": 0.53, "hole_mass_mₑ": 2.7, "hole_masses_by_direction_mₑ": {"at 6° from [10−1]": 1.3, "along b": 3.8, "at 15° from [101]": 13}, "hole_density_of_states_mass_mₑ": 3.6, "effective_density_of_valence_states_at_300_K_per_cm3": 1.7e+20, "valence_top_at": "Γ", "distance_to_the_next_valence_band_eV": 0.02}, "structure": {"cell": {"a": 4.967, "b": 8.664, "c": 7.013, "beta": 110.53}, "sites": [["Hf", "2a", 0, 0, 0], ["Se", "4e", 0.351, 0.1337, 0.6651], ["O", "4e", 0.106, 0.0431, 0.7436], ["O", "4e", 0.241, 0.1802, 0.16], ["O", "4e", 0.3576, 0.6428, 0.6167]], "relaxed_in": "r²SCAN", "starting_structure": "a guess, made by putting other elements into another crystal's structure, and relaxing or resizing it with learned potentials"}, "ground_state": {"method": "r²SCAN", "program": "dft", "energy_above_hull_meV_per_atom": 0, "magnetic_order": "none"}, "run_times": {"this_property": ["r²SCAN single point with band energies, 5 runs (18 atoms, 40 k-points): from 17 s (bands at 253 k-points) to 24 s (bands at 320 k-points) on 16 vCPUs (AMD EPYC), summing to 1.7 min.", "BoltzTraP2, band interpolation and Boltzmann transport (18 atoms, 7 bands, 578 irreducible k-points): 7 s on 4 vCPUs (AMD EPYC).", "Together these used 27 vCPU-minutes."]}}